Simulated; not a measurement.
{"material": "Pnma PtSi(100) on C2/m As₂Te₃(001)", "family": "metals on semiconductors and insulators", "design": {"substrate": "As2Te3", "film": "PtSi", "fit": 1}, "method": "One abrupt interface between two stoichiometric slabs in vacuum, at 0 K, with the film strained to the substrate. Indices are on the axes of each space group's standard setting. Each crystal was relaxed beforehand in r²SCAN+rVV10 in VASP. The learned potential PET-MAD ranked its faces and endings, and with D3 chose the arrangement, and but for magnetic metals and some other magnets set the film's thinning and inner displacements and each slab's far face, which DFT holds as they are. r²SCAN+rVV10 in our DFT code (PAW, 480 eV, dipole correction) relaxed up to 6 Å on each side of the interface, and the same atoms of each slab alone, for up to three pairs of endings. The values are those of the pair with the highest work of separation less the cost of its two cuts, which is the potential's less what the bare slabs gain in DFT. Band edges are those of the unstrained bulk crystals in HSE06, plus any spin–orbit shift from r²SCAN in VASP, lined up by the atoms' potentials in each slab's middle, and followed to the interface along any field there.", "check_against_measurements": {"summary": "The barriers were compared with published measurements on 249 pairs, whatever face was measured and with a pair's two barriers related by its measured gap, and were 0.45 eV off for electrons and 0.53 for holes (root mean square), with the largest misses on wide gaps. Their differences between two substrates under one metal beat predicting none, though for electrons only narrowly without the gaps of over 5 eV, but those between two metals on one substrate didn't: they were 0.44 eV off against 0.38, though 70% of those measured at 0.2 eV or more had the right sign. The works were compared with those of 62 pairs, mostly from liquid drops on ceramics or glass and then raised by 28% (the median by which the solid metals' calculated surface energies exceed their liquids' measured surface tensions), and were 0.76 J/m² too high on average, most of all on nitrides, SiC and diamond, and their differences were worse than predicting none (1.04 against 0.54 J/m²). The dipole is unchecked. Where two metals' barriers were calculated to differ by 0.65 eV or more, the measured difference was typically a third of that, so a ranking of metals is the calculation's, and may not hold in real contacts. The 25 electron barriers that were calculated at 0.6 eV or less, with 1.5 eV or more for holes, were 0.5 eV too low on average. About a fifth of the library was added after this comparison: most of its magnets, ordered alloys and semimetals, every crystal of over 24 atoms, and those with Pr, Nd or a noble gas. Eleven electron barriers with those metals, seven of them Cr's, were then 0.77 eV off, or 0.43 without Cr on BN, which was 2.2 eV too low. Three more were stopped unfinished.", "properties": {"electron barrier": {"bar": "missed, with an error in a change of substrate of 0.63 eV, against a bar of 0.40 and 1.31 for predicting no change", "least_change_taken_as_resolved": "0.65 eV"}, "hole barrier": {"bar": "missed, with an error in a change of substrate of 0.80 eV, against a bar of 0.40 and 1.71 for predicting no change", "least_change_taken_as_resolved": "0.8 eV"}}, "failed": {"a barrier's change between two metals on one substrate": "an error of 0.44 eV, against a bar of 0.40 and 0.38 for predicting no change", "work of separation": "an error in a change of 1.04 J/m², against a bar of 0.45 and 0.54 for predicting no change"}}, "known_limit": "Against measurements of liquid metals on crystals with a gap, this method's works of separation did worse than predicting no change. They are those of ideal, clean faces, and can be many times the measured ones, above all on diamond, SiC and nitrides. Our DFT code often warns that a k-mesh, which is shifted off Γ, lacks the crystal's symmetry. For 107 bulk crystals with that warning, the HSE06 gaps were within 0.1 eV of VASP's. Its effect on the slabs is untested.", "warnings": ["Spin–orbit coupling may close or invert As₂Te₃'s gap, which these edges don't allow for, so they may be out by a few tenths of an eV.", "Nothing tests how far the two crystals would react in time, or whether this interface could be grown. Other faces, endings or oxygen contents can give very different values."], "caution": "Some of these results are doubtful; see the notes after them.", "substrate": {"formula": "As2Te3", "space_group": "C2/m", "lattice_lengths_A": [14.653, 4.022, 10.022], "face": "(001)", "cells_in_the_ending": 1, "outer_planes_before_relaxing": "As, Te at 1.0 Å, Te at 1.5 Å, As at 3.0 Å", "on_the_relaxed_bare_face": "each element's outermost atom lies at a depth of 0.0 Å for As and 0.8 Å for Te", "hse06_gap_eV": 0.67, "r2scan_rvv10_gap_without_spin_orbit_coupling_eV": 0.57, "spin_orbit_coupling_included": true, "bare_ionisation_energy_eV": 4.89, "bare_electron_affinity_eV": 4.23}, "film": {"formula": "PtSi", "space_group": "Pnma", "lattice_lengths_A": [5.611, 3.606, 5.932], "face": "(100)", "cells_in_the_ending": 1, "outer_planes_before_relaxing": "Si, Pt₂ at 1.0 Å, Si at 2.0 Å, Si at 2.8 Å", "on_the_relaxed_bare_face": "each element's outermost atom lies at a depth of 0.0 Å for Si and 0.8 Å for Pt", "note": "The lattice lengths are the unstrained crystal's, and the bare levels the strained film's.", "bare_work_function_eV": 5.13}, "fit": "4 cells of PtSi(100) on 3 of As₂Te₃(001), with [021] along [1-30], in 88.4 Å² and 170 atoms; the film is strained by +1.7% and +1.6% in the plane and −1.5% along its normal", "values": {"electron_barrier_eV": 0.26, "hole_barrier_eV": 0.41, "work_of_separation_J_per_m2": 1.37, "shortest_distance_across_A": 2.39, "interface_dipole_eV": 0.64}, "standard_errors": {}, "definitions": {"electron_barrier_eV": "The substrate's conduction edge less the Fermi level.", "hole_barrier_eV": "The Fermi level less the substrate's valence edge.", "work_of_separation_J_per_m2": "The energy to part the interface into two relaxed slabs, with the film still strained.", "shortest_distance_across_A": "The shortest distance between an atom of the substrate and one of the film.", "interface_dipole_eV": "How far joining raises the film's levels against the substrate's, from where a common vacuum level puts them."}, "search": ["the learned potential PET-MAD, with D3's dispersion, relaxed 32 placings, and has a work of separation of 1.26 J/m² for this one", "As₂Te₃ ends, before relaxing and in one cell of its face, in As, Te at 1.0 Å, Te at 1.5 Å, As at 3.0 Å", "PtSi ends, before relaxing and in one cell of its face, in Si, Pt₂ at 1.0 Å, Si at 2.0 Å, Si at 2.8 Å"], "other_endings": [], "bonding": "shortest distance across 2.39 Å (Si–As, the film's atom first); contacts within 1.17 times their covalent radii and 0.7 Å of both atoms' shortest: Si–As 1.1 per nm² at 2.39 Å, Pt–As 5.7 per nm² at 2.47–2.58 Å, Si–Te 4.5 per nm² at 2.55–2.60 Å, Pt–Te 1.1 per nm² at 2.68 Å", "structure": {"cell_A": [[-6.032, -7.327, 0.0], [6.032, -7.327, 0.0], [0.0, 0.0, 56.0]], "symbols": "As Te Te As Te Te As Te Te As As Te Te As Te Te As Te Te As As Te Te As Te Te As Te Te As As Te Te As Te Te As Te Te As As Te Te As Te Te As Te Te As As Te Te As Te Te As Te Te As As Te Te As Te Te As Te Te As As Te Te As Te Te As Te Te As As Te Te As Te Te As Te Te As Si Pt Pt Si Si Pt Pt Si Si Pt Pt Si Si Pt Pt Si Si Pt Pt Si Si Pt Pt Si Si Pt Pt Si Si Pt Pt Si Si Pt Pt Si Si Pt Pt Si Si Pt Pt Si Si Pt Pt Si Si Pt Pt Si Si Pt Pt Si Si Pt Pt Si Si Pt Pt Si Si Pt Pt Si Si Pt Pt Si Si Pt Pt Si Si Pt Pt Si", "substrate_atoms": 90, "positions_from_the_learned_potential_A": [[0.01, -0.35, 6.51], [-2.01, -5.22, 7.35], [4.04, -8.75, 7.94], [-0.0, -6.03, 9.32], [0.0, -3.52, 10.42], [-2.01, -7.03, 11.08], [-2.01, -4.5, 12.17], [4.02, -9.21, 13.63], [0.0, -5.41, 14.1], [0.0, -2.97, 15.13], [-2.01, -6.78, 16.38], [-2.01, -4.35, 17.41], [4.02, -7.87, 17.88], [0.0, -5.25, 19.34], [0.0, -2.72, 20.43], [-2.01, -6.23, 21.08], [-2.01, -3.69, 22.16], [4.02, -8.4, 23.62], [0.0, -4.6, 24.09], [0.0, -2.16, 25.12], [-2.01, -5.97, 26.37], [-2.01, -3.54, 27.4], [0.0, -7.06, 27.87], [0.0, -4.44, 29.33], [0.06, -1.89, 30.47], [-2.0, -5.44, 31.0], [-2.14, -2.88, 32.24], [3.72, -7.47, 33.39], [0.02, -4.26, 34.12], [-0.16, -1.13, 34.42], [-2.0, -7.68, 6.51], [2.01, -5.22, 7.35], [-4.01, -8.75, 7.94], [4.02, -6.03, 9.32], [-2.01, -10.85, 10.42], [2.01, -7.03, 11.08], [2.01, -4.5, 12.17], [-4.02, -9.21, 13.63], [4.02, -5.41, 14.1], [-2.01, -10.3, 15.13], [2.01, -6.78, 16.38], [2.01, -4.35, 17.41], [-4.02, -7.87, 17.88], [4.02, -5.25, 19.34], [-2.01, -10.05, 20.43], [2.01, -6.23, 21.08], [2.01, -3.69, 22.16], [-4.02, -8.4, 23.62], [-2.01, -11.92, 24.09], [-2.01, -9.49, 25.12], [2.01, -5.97, 26.37], [2.01, -3.54, 27.4], [4.02, -7.06, 27.87], [-2.01, -11.77, 29.33], [-2.0, -9.2, 30.34], [2.01, -5.42, 30.98], [2.11, -2.69, 31.97], [-3.95, -7.48, 33.47], [-1.79, -11.37, 34.98], [-3.09, -8.99, 35.7], [2.03, -7.68, 6.51], [0.0, -12.55, 7.35], [0.01, -8.75, 7.94], [-4.03, -6.03, 9.32], [2.01, -10.85, 10.42], [-0.0, -14.36, 11.08], [-0.0, -11.83, 12.17], [-0.0, -9.21, 13.63], [-4.02, -5.41, 14.1], [2.01, -10.3, 15.13], [-0.0, -14.11, 16.38], [0.0, -11.68, 17.41], [0.0, -7.87, 17.88], [-4.02, -5.25, 19.34], [2.01, -10.05, 20.43], [0.0, -13.55, 21.08], [-0.0, -11.02, 22.16], [-0.0, -8.4, 23.62], [2.01, -11.92, 24.09], [2.01, -9.49, 25.12], [-0.0, -13.3, 26.37], [0.0, -10.87, 27.4], [-4.02, -7.06, 27.87], [2.01, -11.77, 29.33], [1.96, -9.28, 30.55], [-0.02, -12.71, 31.17], [0.14, -10.31, 32.34], [-0.12, -7.22, 34.05], [2.05, -11.34, 34.01], [3.15, -9.55, 35.85], [-1.02, -5.85, 49.49], [-2.31, -7.68, 48.68], [-4.8, -5.84, 48.6], [-0.01, -0.35, 47.76], [-2.99, -5.85, 46.97], [-1.62, -7.69, 45.89], [0.73, -13.19, 45.81], [-3.96, -7.68, 44.94], [-0.99, -5.84, 44.12], [-2.32, -7.66, 43.14], [-4.68, -5.84, 43.1], [0.01, -0.33, 42.13], [-3.03, -5.83, 41.34], [-1.7, -7.65, 40.39], [0.66, -13.14, 40.39], [-4.0, -7.61, 39.34], [-0.98, -5.82, 38.52], [-2.21, -7.71, 37.63], [-4.76, -5.88, 37.6], [-0.02, -0.33, 36.67], [-1.02, -9.51, 49.49], [-2.31, -11.34, 48.68], [1.23, -2.18, 48.6], [-0.01, -4.01, 47.76], [-2.99, -9.52, 46.97], [-1.62, -11.36, 45.89], [0.73, -2.2, 45.81], [2.08, -4.02, 44.94], [-0.99, -9.51, 44.12], [-2.32, -11.33, 43.14], [1.35, -2.18, 43.1], [0.01, -3.99, 42.13], [-3.02, -9.49, 41.34], [-1.69, -11.31, 40.39], [0.7, -2.14, 40.32], [2.01, -4.02, 39.36], [-0.95, -9.53, 38.51], [-2.28, -11.39, 37.68], [1.33, -2.18, 37.54], [0.05, -4.03, 36.68], [-1.02, -13.17, 49.49], [3.72, -7.68, 48.68], [1.23, -5.84, 48.6], [-0.01, -7.67, 47.76], [3.04, -5.85, 46.97], [4.41, -7.69, 45.89], [0.73, -5.86, 45.81], [2.08, -7.68, 44.94], [-0.99, -13.17, 44.12], [3.71, -7.66, 43.14], [1.35, -5.84, 43.1], [0.01, -7.66, 42.13], [3.0, -5.83, 41.35], [4.34, -7.65, 40.43], [0.66, -5.82, 40.41], [2.01, -7.62, 39.36], [-0.97, -13.18, 38.54], [3.76, -7.66, 37.67], [1.28, -5.82, 37.64], [0.04, -7.55, 36.57], [-1.02, -2.18, 49.49], [-2.31, -4.01, 48.68], [1.23, -9.5, 48.6], [-0.01, -11.34, 47.76], [3.04, -9.52, 46.97], [-1.62, -4.03, 45.89], [0.73, -9.52, 45.81], [2.08, -11.35, 44.94], [-0.99, -2.18, 44.12], [-2.32, -4.0, 43.14], [1.35, -9.5, 43.1], [0.01, -11.32, 42.13], [3.0, -9.5, 41.33], [-1.7, -4.01, 40.41], [0.69, -9.5, 40.3], [2.03, -11.36, 39.33], [-0.95, -2.13, 38.55], [-2.24, -3.92, 37.66], [1.31, -9.41, 37.48], [0.16, -11.34, 36.64]], "relaxed_positions_A": [[0.01, -0.35, 6.51], [-2.01, -5.22, 7.35], [4.04, -8.75, 7.94], [-0.0, -6.03, 9.32], [0.0, -3.52, 10.42], [-2.01, -7.03, 11.08], [-2.01, -4.5, 12.17], [4.02, -9.21, 13.63], [0.0, -5.41, 14.1], [0.0, -2.97, 15.13], [-2.01, -6.78, 16.38], [-2.01, -4.35, 17.41], [4.02, -7.87, 17.88], [0.0, -5.25, 19.34], [0.0, -2.72, 20.43], [-2.01, -6.23, 21.08], [-2.01, -3.69, 22.16], [4.02, -8.4, 23.62], [0.0, -4.6, 24.09], [0.0, -2.16, 25.12], [-2.01, -5.97, 26.37], [-2.01, -3.54, 27.4], [0.0, -7.06, 27.87], [0.0, -4.44, 29.33], [0.03, -1.84, 30.37], [-2.0, -5.37, 31.0], [-2.03, -2.56, 32.12], [3.83, -7.36, 33.28], [0.09, -4.32, 34.14], [-0.16, -1.09, 34.48], [-2.0, -7.68, 6.51], [2.01, -5.22, 7.35], [-4.01, -8.75, 7.94], [4.02, -6.03, 9.32], [-2.01, -10.85, 10.42], [2.01, -7.03, 11.08], [2.01, -4.5, 12.17], [-4.02, -9.21, 13.63], [4.02, -5.41, 14.1], [-2.01, -10.3, 15.13], [2.01, -6.78, 16.38], [2.01, -4.35, 17.41], [-4.02, -7.87, 17.88], [4.02, -5.25, 19.34], [-2.01, -10.05, 20.43], [2.01, -6.23, 21.08], [2.01, -3.69, 22.16], [-4.02, -8.4, 23.62], [-2.01, -11.92, 24.09], [-2.01, -9.49, 25.12], [2.01, -5.97, 26.37], [2.01, -3.54, 27.4], [4.02, -7.06, 27.87], [-2.01, -11.77, 29.33], [-2.01, -9.21, 30.39], [1.99, -5.38, 31.01], [2.05, -2.65, 31.99], [-3.94, -7.48, 33.52], [-1.57, -11.53, 35.23], [-3.06, -9.13, 35.75], [2.03, -7.68, 6.51], [0.0, -12.55, 7.35], [0.01, -8.75, 7.94], [-4.03, -6.03, 9.32], [2.01, -10.85, 10.42], [-0.0, -14.36, 11.08], [0.0, -11.83, 12.17], [0.0, -9.21, 13.63], [-4.02, -5.41, 14.1], [2.01, -10.3, 15.13], [0.0, -14.11, 16.38], [0.0, -11.68, 17.41], [0.0, -7.87, 17.88], [-4.02, -5.25, 19.34], [2.01, -10.05, 20.43], [0.0, -13.55, 21.08], [0.0, -11.02, 22.16], [0.0, -8.4, 23.62], [2.01, -11.92, 24.09], [2.01, -9.49, 25.12], [0.0, -13.3, 26.37], [0.0, -10.87, 27.4], [-4.02, -7.06, 27.87], [2.01, -11.77, 29.33], [1.9, -9.25, 30.58], [0.01, -12.78, 31.08], [0.23, -10.47, 32.39], [-0.17, -7.21, 34.1], [2.17, -11.45, 34.0], [3.3, -9.42, 35.97], [-1.02, -5.86, 49.53], [-2.31, -7.69, 48.72], [-4.8, -5.85, 48.63], [-0.01, -0.36, 47.79], [-2.99, -5.86, 47.01], [-1.62, -7.7, 45.93], [0.73, -13.2, 45.85], [-3.96, -7.69, 44.98], [-0.99, -5.85, 44.15], [-2.32, -7.67, 43.18], [-4.68, -5.85, 43.14], [0.01, -0.34, 42.16], [-3.03, -5.83, 41.38], [-1.7, -7.64, 40.43], [0.65, -13.16, 40.42], [-4.0, -7.66, 39.39], [-1.03, -5.88, 38.55], [-2.25, -7.8, 37.66], [-4.74, -5.83, 37.66], [-0.03, -0.28, 36.72], [-1.02, -9.52, 49.53], [-2.31, -11.35, 48.72], [1.23, -2.19, 48.63], [-0.01, -4.02, 47.79], [-2.99, -9.53, 47.01], [-1.62, -11.37, 45.93], [0.73, -2.21, 45.85], [2.08, -4.03, 44.98], [-0.99, -9.52, 44.15], [-2.32, -11.34, 43.18], [1.35, -2.19, 43.14], [0.01, -4.0, 42.16], [-3.02, -9.49, 41.36], [-1.69, -11.34, 40.46], [0.65, -2.18, 40.38], [1.96, -4.04, 39.42], [-0.94, -9.64, 38.45], [-2.4, -11.41, 37.77], [1.32, -2.15, 37.57], [0.07, -4.05, 36.71], [-1.02, -13.18, 49.53], [3.72, -7.69, 48.72], [1.23, -5.85, 48.63], [-0.01, -7.68, 47.79], [3.04, -5.86, 47.01], [4.41, -7.7, 45.93], [0.73, -5.87, 45.85], [2.08, -7.69, 44.98], [-0.99, -13.18, 44.15], [3.71, -7.67, 43.18], [1.35, -5.85, 43.14], [0.01, -7.67, 42.16], [2.99, -5.82, 41.38], [4.33, -7.64, 40.48], [0.61, -5.84, 40.46], [2.0, -7.63, 39.43], [-0.97, -13.11, 38.54], [3.77, -7.67, 37.73], [1.22, -5.88, 37.7], [-0.0, -7.6, 36.62], [-1.02, -2.19, 49.53], [-2.31, -4.02, 48.72], [1.23, -9.51, 48.63], [-0.01, -11.35, 47.79], [3.04, -9.53, 47.01], [-1.62, -4.04, 45.93], [0.73, -9.53, 45.85], [2.08, -11.36, 44.98], [-0.99, -2.19, 44.15], [-2.32, -4.01, 43.18], [1.35, -9.51, 43.14], [0.01, -11.33, 42.16], [2.98, -9.49, 41.34], [-1.71, -4.01, 40.47], [0.64, -9.52, 40.29], [2.02, -11.36, 39.37], [-0.96, -2.14, 38.6], [-2.22, -3.93, 37.7], [1.36, -9.4, 37.5], [0.81, -11.36, 36.21]], "largest_force_eV_per_A": 0.019}, "notes_on_the_results": {"warnings": ["The joined cell has rearranged, moving an atom of As in As₂Te₃ by 1.7 Å, and another search could end elsewhere.", "The crystals have begun to react or mix, and the values include that. These atoms have lost at least half of their shortest bonds to their own crystal, and are bonded to the other: 2 Te of As₂Te₃ (from As to Si)."]}, "run_times": ["structure search with the learned potential PET-MAD and D3 (170 atoms): 370 s on 16 vCPUs (AMD EPYC).", "r²SCAN+rVV10 potentials and edges of a bulk crystal in our DFT code (10 atoms): 6 s on 16 vCPUs (AMD EPYC).", "HSE06 band edges of a bulk crystal in our DFT code (10 atoms): 19 s on 16 vCPUs (AMD EPYC).", "r²SCAN+rVV10 relaxation of a slab in our DFT code, 3 runs (80 to 170 atoms): 71 to 1,160 s each on 16 vCPUs (AMD EPYC, Intel Xeon).", "r²SCAN+rVV10 single point of a slab in our DFT code, 3 runs (80 to 170 atoms): 71 to 1,013 s each on 16 vCPUs (AMD EPYC, Intel Xeon)."]}